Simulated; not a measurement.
{"formula": "FrBiCl14", "space_group": "P1", "property": "band gap", "method": {"name": "HSE06, without phonons or spin–orbit coupling, but for the values that name the coupling", "program": "dft", "known_error": "In our tests on 150 semiconductors to which it gave 1 to 4 eV, HSE06 missed the measured gap by 0.3 eV on average, and was up to about 1 eV too narrow in ionic ones."}, "notes": ["The change that spin–orbit coupling makes to the gap is from HSE06 made self-consistent with it.", "In our tests on 16 gaps under 4 eV, HSE06 with the coupling was 0.2 eV narrower than measured on average, and it can be 1 eV narrower in an ionic crystal.", "Coordinates of k are in the reciprocal axes of the conventional cell.", "The remaining notes are on the crystal's structure and ground state.", "Nearly all the compounds of Fr from which the hull is built are copies of like elements' compounds, so a missing competing phase is likelier than usual.", "DFT overbinds the Cl₃⁻ ion. In our test of the free ion, Cl⁻ and Cl₂ bind by 1.07 eV in CCSD(T), but by 1.50 in r²SCAN and 1.29 in HSE06. So a crystal that holds it can seem more stable than it is, by about that difference for each ion. In our tests on three salts of Br₃⁻ and I₃⁻, which are measured from the solid halogens, r²SCAN and HSE06 differed by under 0.1 eV, against 0.6 to 0.7 for those of F₃⁻."], "caution": "The crystal's structure or ground state is in some doubt; see the notes after the results.", "structure": {"cell": {"a": 7.265, "b": 8.389, "c": 9.569, "alpha": 107.05, "beta": 100.92, "gamma": 94.42}, "sites": [["Fr", "1a", 0, 0, 0], ["Bi", "1a", 0.486, 0.3808, 0.8188], ["Cl", "1a", -0.0403, 0.4449, 0.1745], ["Cl", "1a", 0.0772, 0.3501, 0.343], ["Cl", "1a", 0.1172, 0.3005, 0.6768], ["Cl", "1a", 0.1923, 0.7766, 0.2907], ["Cl", "1a", 0.3345, 0.0122, 0.3534], ["Cl", "1a", 0.3568, 0.7128, 0.9727], ["Cl", "1a", 0.4135, 0.3396, 0.0492], ["Cl", "1a", 0.4598, 0.8798, 0.8706], ["Cl", "1a", 0.4932, 0.3895, 0.4647], ["Cl", "1a", 0.5978, 0.0874, 0.7478], ["Cl", "1a", 0.7596, 0.3546, 0.5608], ["Cl", "1a", 0.8208, 0.5707, 0.9604], ["Cl", "1a", 0.9505, 0.7143, 0.6079], ["Cl", "1a", 1.0305, 0.9613, 0.6275]], "relaxed_in": "r²SCAN+rVV10", "starting_structure": "a guess, made by putting other elements into another crystal's structure, with its cell estimated from like compounds, by learned potentials and a fit to DFT's volumes"}, "values": {"band_gap_eV": 3.47, "gap_type": "indirect", "valence_top_at": "zone-boundary point k = (0, 0.5, 0)", "conduction_bottom_at": "zone-boundary point k = (0.5, 0, 0)", "least_direct_gap_eV": 3.51, "least_direct_gap_at": "Γ", "band_gap_with_spin_orbit_eV": 3.35, "least_direct_gap_with_spin_orbit_eV": 3.42}, "ground_state": {"method": "r²SCAN+rVV10", "program": "dft", "energy_above_hull_meV_per_atom": 69, "band_gap_eV": 2.55, "band_gap_with_spin_orbit_eV": 2.5, "magnetic_order": "none"}, "notes_on_the_results": {"notes": ["The remaining notes are on the crystal's structure and ground state.", "The crystal's relaxation moved far from the starting structure."]}, "run_times": {"this_property": ["HSE06 single point with band energies (16 atoms, 24 k-points, bands at 6 k-points): 70 s on 32 vCPUs (Intel Xeon).", "HSE06 single point with band energies (16 atoms, 8 k-points, bands at 1 k-point): 26 s on 16 vCPUs (Intel Xeon).", "HSE06+SOC single point with band energies (16 atoms, 8 k-points, bands at 1 k-point): 12 min on 32 vCPUs (Intel Xeon).", "Together these used 7.2 vCPU-hours."]}}